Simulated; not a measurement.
{"series": "C at the grain boundaries of Ir (fcc)", "what_changes": "the boundary", "about": "These values are gathered from the members' own records, and the series may have further members that aren't given here. A pair of members is compared in the methods that have both. The methods disagree on it if two put it in opposite orders, each by more than any stated margin, and it's otherwise too close to tell if one is within that margin. Signs are counted likewise. A percentage is null where the mean size is within the margin. Agreement between methods doesn't show that they're right.", "quantities": [{"quantity": "segregation energy, in eV: the guest's lowest form at the boundary less its lowest in the bulk, so negative where it's bound", "methods_and_checks": ["r²SCAN relaxations, from a learned potential's search, with the other methods as single points on those structures, scaled to their own lattices. They're at 0 K, with one guest in a small periodic cell. In our tests on 14 cases in metals, twice the area moved the lowest segregation energy by 0.04 eV on average (6% of the mean size, and at most 0.20 eV), and the change in the work of separation by 0.05 eV on average (5% of the mean size, and at most 0.39 eV). Harder searches on other potentials found a form over 0.05 eV lower, in the bulk or at the boundary, in none of 40 random cases, and on the faces in 1 of 40. This sort missed its lab check, of segregation energies in metals. Differences between guests' enthalpies in one metal were off by 0.43 eV, or 139% of their measured size. The median of three of our higher-energy boundaries stood for a polycrystal. Ours is the lowest site's energy at 0 K, while a measurement is made hot, and averages over many sites."], "members": [{"member": "Σ3 (111)[1-10] symmetric tilt boundary", "r²SCAN": 0.02, "PBEsol": 0.01, "RPBE": 0.01}, {"member": "Σ11 (113)[1-10] symmetric tilt boundary", "note": "In PBEsol, at the boundary, there's no value. Another form or spin state lies over 0.05 eV below r²SCAN's lowest there, in that method.", "r²SCAN": -0.56, "RPBE": -0.5}, {"member": "Σ3 (112)[1-10] symmetric tilt boundary", "r²SCAN": -1.06, "PBEsol": -1.12, "RPBE": -0.92}, {"member": "Σ9 (221)[1-10] symmetric tilt boundary", "r²SCAN": -1.74, "PBEsol": -1.71, "RPBE": -1.52}, {"member": "Σ5 (001) twist boundary", "note": "In PBEsol, at the boundary, there's no value. Another form or spin state lies over 0.05 eV below r²SCAN's lowest there, in that method.", "r²SCAN": -1.21, "RPBE": -1.03}, {"member": "Σ7 (321)[-111] symmetric tilt boundary", "r²SCAN": -1.45, "PBEsol": -1.38, "RPBE": -1.28}, {"member": "Σ9 (114)[1-10] symmetric tilt boundary", "note": "In PBEsol, at the boundary, there's no value. Another form or spin state lies over 0.05 eV below r²SCAN's lowest there, in that method.", "r²SCAN": -1.83, "RPBE": -1.55}, {"member": "Σ5 (210)[001] symmetric tilt boundary", "r²SCAN": -1.7, "PBEsol": -1.71, "RPBE": -1.52}, {"member": "Σ5 (310)[001] symmetric tilt boundary", "r²SCAN": -1.92, "PBEsol": -1.85, "RPBE": -1.7}], "agreement": {"margin": 0.05, "all methods": {"on_each_member's_sign": {"agree": 8, "disagree": 0, "too_close_to_tell": 1}, "on_each_pair's_order": {"agree": 33, "disagree": 0, "too_close_to_tell": 3}}, "RPBE against r²SCAN": {"on_each_member's_sign": {"agree": 8, "disagree": 0, "too_close_to_tell": 1}, "on_each_pair's_order": {"agree": 33, "disagree": 0, "too_close_to_tell": 3}, "mean_difference": 0.16, "mean_absolute_difference_as_percent_of_the_mean_size": 12.7, "mean_absolute_difference_in_changes_between_members_as_percent_of_their_mean_size": 13.5}, "PBEsol against r²SCAN": {"on_each_member's_sign": {"agree": 5, "disagree": 0, "too_close_to_tell": 1}, "on_each_pair's_order": {"agree": 14, "disagree": 0, "too_close_to_tell": 1}, "mean_difference": 0.015, "mean_absolute_difference_as_percent_of_the_mean_size": 3.2, "mean_absolute_difference_in_changes_between_members_as_percent_of_their_mean_size": 7.8}}}, {"quantity": "change in the ideal work of separation, in eV for each guest, when the boundary is parted into two free faces, with the guest in its lowest form on or just under either face", "methods_and_checks": ["r²SCAN relaxations, from a learned potential's search, with the other methods as single points on those structures, scaled to their own lattices. They're at 0 K, with one guest in a small periodic cell. In our tests on 14 cases in metals, twice the area moved the lowest segregation energy by 0.04 eV on average (6% of the mean size, and at most 0.20 eV), and the change in the work of separation by 0.05 eV on average (5% of the mean size, and at most 0.39 eV). Harder searches on other potentials found a form over 0.05 eV lower, in the bulk or at the boundary, in none of 40 random cases, and on the faces in 1 of 40. This sort passed its lab check, of the sign of a guest's effect on cohesion in metals. Most of those measurements are loose, and the size of the change is unchecked."], "members": [{"member": "Σ3 (111)[1-10] symmetric tilt boundary", "r²SCAN": -2.38, "PBEsol": -2.18, "RPBE": -2.15}, {"member": "Σ11 (113)[1-10] symmetric tilt boundary", "note": "In PBEsol, at the boundary, there's no value. Another form or spin state lies over 0.05 eV below r²SCAN's lowest there, in that method.", "r²SCAN": -1.77, "RPBE": -1.56}, {"member": "Σ3 (112)[1-10] symmetric tilt boundary", "r²SCAN": -1.51, "PBEsol": -1.26, "RPBE": -1.4}, {"member": "Σ9 (221)[1-10] symmetric tilt boundary", "r²SCAN": -0.6, "PBEsol": -0.54, "RPBE": -0.58}, {"member": "Σ5 (001) twist boundary", "note": "In PBEsol, at the boundary, there's no value. Another form or spin state lies over 0.05 eV below r²SCAN's lowest there, in that method.", "r²SCAN": -1.81, "RPBE": -1.65}, {"member": "Σ7 (321)[-111] symmetric tilt boundary", "r²SCAN": -1.16, "PBEsol": -1.13, "RPBE": -1.06}, {"member": "Σ9 (114)[1-10] symmetric tilt boundary", "note": "In PBEsol, at the boundary, there's no value. Another form or spin state lies over 0.05 eV below r²SCAN's lowest there, in that method. The parted cell's thin grains or its second boundary changed as it relaxed. ", "r²SCAN": -0.79, "RPBE": -0.79}, {"member": "Σ5 (210)[001] symmetric tilt boundary", "note": "So its faces are metastable, and the value of a guest that disturbs them is unsure by up to about 0.5 eV.", "r²SCAN": -1.29, "PBEsol": -1.13, "RPBE": -1.16}, {"member": "Σ5 (310)[001] symmetric tilt boundary", "r²SCAN": -0.98, "PBEsol": -0.91, "RPBE": -0.92}], "agreement": {"margin": 0.05, "all methods": {"on_each_member's_sign": {"agree": 9, "disagree": 0}, "on_each_pair's_order": {"agree": 34, "disagree": 0, "too_close_to_tell": 2}}, "RPBE against r²SCAN": {"on_each_member's_sign": {"agree": 9, "disagree": 0}, "on_each_pair's_order": {"agree": 35, "disagree": 0, "too_close_to_tell": 1}, "mean_difference": 0.113, "mean_absolute_difference_as_percent_of_the_mean_size": 8.3, "mean_absolute_difference_in_changes_between_members_as_percent_of_their_mean_size": 14.2}, "PBEsol against r²SCAN": {"on_each_member's_sign": {"agree": 6, "disagree": 0}, "on_each_pair's_order": {"agree": 14, "disagree": 0, "too_close_to_tell": 1}, "mean_difference": 0.128, "mean_absolute_difference_as_percent_of_the_mean_size": 9.7, "mean_absolute_difference_in_changes_between_members_as_percent_of_their_mean_size": 15.2}}}]}